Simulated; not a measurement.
{"formula": "La4SiSbS2", "space_group": "P2/m", "property": "orbital make-up of the electronic states", "method": {"name": "r²SCAN+rVV10, with Löwdin's projections of the states", "program": "our DFT code", "known_error": "In our tests on 61 crystals, our DFT code and VASP agreed within 0.05 eV on a centre and 1 point on a share nine times in ten, but another choice of orbitals often changes a share by 10 to 60% of itself, and typically moves a centre by 0.1 eV, or by 0.3 for an early metal's d and 0.7 for a metal's p."}, "notes": ["Our DFT code projects the states on free atoms' orbitals, made orthogonal by Löwdin's method, and our own script averages over energy, so counts and shares are approximate.", "A shell's centre is the mean energy of the middle 80% of its filled states, over all its element's atoms, and its marks are the means around their 10% and 90% points. Its count includes its share of the bonds, so a formally empty shell has one too.", "Energies are from the Fermi level, and states are counted down to −12 eV, or −17 for La 5d, Si 3p, Sb 5s, Sb 5p and S 3p. A shell may have gaps between its marks, so its centre is a mean and needn't be a level. Weight in a distant band can pull a mark far out, and the centre too.", "Densities of states are of both spins, and are converged to about 5%, except beside narrow peaks and in dips. Those at the Fermi level are averaged over about 0.1 eV, so beside a steep edge they take in its tail.", "The rest of the states lies in shells that aren't named, such as most elements' outer s, or in no orbital, as between the atoms. Most metals' empty p shells aren't projected on, so their neighbours' counts and shares take in part of that weight.", "The d shell of La is wide enough to take in part of the neighbours' states, so its weight in the filled states and at the Fermi level can be too high.", "The f shell of La is empty in the free atom, so its count is mixed in from other states, and its weight in the filled states and at the Fermi level depends much on the projection.", "These states are calculated without spin–orbit coupling, which would split Sb 5p."], "structure": {"cell": {"a": 7.594, "b": 4.361, "c": 7.453, "beta": 109.69}, "sites": [["La", "2m", 0.2362, 0, 0.7403], ["La", "2n", 0.2426, 0.5, 0.2541], ["Si", "1a", 0, 0, 0], ["Sb", "1e", 0.5, 0.5, 0], ["S", "1f", 0, 0.5, 0.5], ["S", "1g", 0.5, 0, 0.5]], "relaxed_in": "r²SCAN+rVV10", "starting_structure": "a guess, made by putting other elements into a known structure and scaling its cell"}, "values": {"filled_shells": {"La 5d": {"electrons_per_atom": 2.0, "centre_eV": -2.67, "lower_mark_eV": null, "upper_mark_eV": -0.7}, "La 4f": {"electrons_per_atom": 0.2, "centre_eV": -1.98, "lower_mark_eV": -4.6, "upper_mark_eV": -0.4}, "Si 3p": {"electrons_per_atom": 3.0, "centre_eV": -1.19, "lower_mark_eV": -1.9, "upper_mark_eV": -0.8}, "Sb 5s": {"electrons_per_atom": 1.4, "centre_eV": -9.01, "lower_mark_eV": -9.1, "upper_mark_eV": -8.6}, "Sb 5p": {"electrons_per_atom": 3.6, "centre_eV": -2.16, "lower_mark_eV": -2.9, "upper_mark_eV": -1.5}, "S 3p": {"electrons_per_atom": 4.6, "centre_eV": -4.18, "lower_mark_eV": -4.7, "upper_mark_eV": -3.4}}, "states_at_the_fermi_level_per_eV_per_atom": 0.3, "mean_states_per_eV_per_atom_in_ranges_from_the_fermi_level": {"−1.5 to 0 eV": 0.57, "−0.3 to 0 eV": 0.25, "0 to 0.3 eV": 0.39, "0 to 1.5 eV": 0.64}, "shares_at_the_fermi_level_percent": {"La 5d": 70, "La 4f": 11, "Si 3p": 7, "S 3p": 4, "Sb 5p": 4, "the rest": 5}, "states_at_the_fermi_level_per_eV_per_atom_of_its_element": {"La 5d": 0.42, "La 4f": 0.065, "Si 3p": 0.16, "Sb 5s": 0.001, "Sb 5p": 0.087, "S 3p": 0.046}}, "ground_state": {"method": "r²SCAN+rVV10", "program": "our DFT code", "energy_above_hull_meV_per_atom": 59, "magnetic_order": "none"}, "notes_on_the_results": {"notes": ["Part of La 5d lies far down, among the s bands, which pull its lower mark down to −7.6 eV, so that isn't given as a value.", "Within 1.5 eV of the Fermi level the density of states, per eV and atom and averaged over about 0.1 eV, is highest (1.35) at −1.30 eV. It stays above half of that from −1.48 to −0.88 eV. Within 1.5 eV of the Fermi level it is lowest (0.13) at −0.55 eV."]}, "run_times": {"this_property": ["Our DFT code, r²SCAN+rVV10 single point with density of states (8 atoms, 200 k-points, 1,350-point k-mesh for the density of states): 28 s on 16 vCPUs (AMD EPYC)."]}}